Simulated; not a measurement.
{"formula": "Mg5Si3", "space_group": "I4/mcm", "property": "Bader charges", "method": {"name": "r²SCAN, with Bader's analysis of the density", "program": "our DFT code", "known_error": "In our tests on over 100 crystals, our DFT code's and VASP's mean charges of an element differed by 0.01 e in the median, and by about 0.3 e at most, in perchlorates, where our DFT code's match a calculation with all the electrons."}, "notes": ["Sites are numbered by element in the order of the structure's list, and are given only where an element's atoms differ by 0.05 e or more.", "A Bader charge is not an oxidation state: in a salt it's usually smaller, and in an alloy it also counts how the atoms share the space.", "Our own script averages the atoms' charges, and gives any maximum of the density on a bond between two like atoms of a non-metal or metalloid to those atoms.", "Electrons between the atoms, as in an electride, count as an atom's unless the density has a maximum there."], "values": {"mean_charges_e": {"Mg": 1.53, "Si": -2.55}, "charges_of_unlike_sites_e": {"Si1": -3.12, "Si2": -2.27}, "mean_basin_volumes_Å3": {"Mg": 7.3, "Si": 39.3}}, "structure": {"cell": {"a": 6.74, "c": 13.609}, "sites": [["Mg", "4c", 0, 0, 0], ["Mg", "16l", 0.1777, 0.6777, 0.1465], ["Si", "4a", 0, 0, 0.25], ["Si", "8h", 0.3772, 0.8772, 0]], "relaxed_in": "r²SCAN", "starting_structure": "a guess, made by putting other elements into another crystal's structure, and relaxing or resizing it with learned potentials"}, "ground_state": {"method": "r²SCAN", "program": "our DFT code", "energy_above_hull_meV_per_atom": 132, "magnetic_order": "none"}, "run_times": {"this_property": ["Our DFT code, r²SCAN single point with Bader charges (16 atoms, 288 k-points): 25 s on 4 vCPUs (AMD EPYC)."]}}